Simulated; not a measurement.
{"material": "P2/c LuTaO₄(11-1) on Pnnm CaBr₂(100)", "family": "junctions of semiconductors and insulators", "design": {"substrate": "CaBr2", "film": "LuTaO4", "fit": 1}, "method": "One abrupt interface between two stoichiometric slabs in vacuum, at 0 K, with the film strained to the substrate. Indices are on the axes of each space group's standard setting. Each crystal was relaxed beforehand in r²SCAN+rVV10 in VASP. The learned potential PET-MAD ranked its faces and endings, and with D3 chose the arrangement, and but for magnetic metals and some other magnets set the film's thinning and inner displacements and each slab's far face, which DFT holds as they are. r²SCAN+rVV10 in our DFT code (PAW, 480 eV, dipole correction) relaxed up to 6 Å on each side of the interface, and the same atoms of each slab alone, for up to three pairs of endings. The values are those of the pair with the highest work of separation less the cost of its two cuts, which is the potential's less what the bare slabs gain in DFT. Band edges are those of the unstrained bulk crystals in HSE06, plus any spin–orbit shift from r²SCAN in VASP, lined up by the atoms' potentials in each slab's middle, and followed to the interface along any field there.", "check_against_measurements": {"summary": "The valence offsets were compared with published measurements on 103 pairs, whatever face was measured, and the conduction offsets on 40, many of them derived from measured gaps. They were 0.91 and 0.93 eV off (root mean square). Half of the valence offsets were within 0.38 eV, but 19 missed by over 1 eV, and the worst by 3.9 eV. Sorted afterwards, those with a face that is said to be made neutral by a partly filled plane, or with a warning of a field, did no better than predicting no change, and those with a gap of over 6 eV were about 1.2 eV off. The work and the dipole are unchecked. About a fifth of the library was added after this comparison: most of its magnets, ordered alloys and semimetals, every crystal of over 24 atoms, and those with Pr, Nd or a noble gas.", "properties": {"valence offset": {"bar": "missed, with a mean error in a change of 0.92 eV, against a bar of 0.35 and 1.76 for predicting no change", "least_change_taken_as_resolved": "0.95 eV"}, "conduction offset": {"bar": "missed, with a mean error in a change of 0.70 eV, against a bar of 0.35 and 1.42 for predicting no change", "least_change_taken_as_resolved": "0.95 eV"}}}, "known_limit": "Where our DFT code holds a lanthanide's 4f shell in the core, it uses pslibrary's PAW files with an added f projector. That projector was set by agreement with VASP, so a repeat in VASP isn't wholly independent.", "warnings": ["The 4f electrons of Lu are held in the core, as for a trivalent atom, by pslibrary's PAW files with an added f projector that was set by agreement with VASP.", "Nothing tests how far the two crystals would react in time, or whether this interface could be grown. Other faces, endings or oxygen contents can give very different values."], "caution": "Some of these results are doubtful; see the notes after them.", "substrate": {"formula": "CaBr2", "space_group": "Pnnm", "lattice_lengths_A": [6.596, 6.896, 4.333], "face": "(100)", "cells_in_the_ending": 1, "outer_planes_before_relaxing": "Br, Ca at 1.5 Å, Br at 3.0 Å", "on_the_relaxed_bare_face": "each element's outermost atom lies at a depth of 0.0 Å for Br and 1.7 Å for Ca", "hse06_gap_eV": 5.89, "r2scan_rvv10_gap_without_spin_orbit_coupling_eV": 5.06, "spin_orbit_coupling_included": true, "bare_ionisation_energy_eV": 8.53, "bare_electron_affinity_eV": 2.65}, "film": {"formula": "LuTaO4", "space_group": "P2/c", "lattice_lengths_A": [5.021, 5.373, 5.188], "face": "(11-1)", "cells_in_the_ending": 1, "outer_planes_before_relaxing": "O₃, Lu₂TaO at 0.9 Å, TaO at 1.2 Å, O₃ at 2.0 Å", "on_the_relaxed_bare_face": "each element's outermost atom lies at a depth of 0.0 Å for O, 1.1 Å for Ta and 1.1 Å for Lu", "note": "The lattice lengths are the unstrained crystal's, and the bare levels the strained film's.", "hse06_gap_eV": 5.71, "r2scan_rvv10_gap_without_spin_orbit_coupling_eV": 4.63, "spin_orbit_coupling_included": true, "bare_ionisation_energy_eV": 8.37, "bare_electron_affinity_eV": 2.66}, "fit": "2 cells of LuTaO₄(11-1) on 3 of CaBr₂(100), with [101] along [010], in 89.6 Å² and 198 atoms; the film is strained by +1.2% and −1.5% in the plane and +0.4% along its normal", "values": {"valence_offset_eV": -1.08, "conduction_offset_eV": -1.26, "work_of_separation_J_per_m2": 0.44, "shortest_distance_across_A": 2.28, "interface_dipole_eV": -1.24, "alignment": "staggered (type II), with the lower conduction edge in LuTaO₄ and the higher valence edge in CaBr₂"}, "standard_errors": {}, "definitions": {"valence_offset_eV": "The film's valence edge less the substrate's.", "conduction_offset_eV": "The film's conduction edge less the substrate's.", "work_of_separation_J_per_m2": "The energy to part the interface into two relaxed slabs, with the film still strained.", "shortest_distance_across_A": "The shortest distance between an atom of the substrate and one of the film.", "interface_dipole_eV": "How far joining raises the film's levels against the substrate's, from where a common vacuum level puts them."}, "search": ["the learned potential PET-MAD, with D3's dispersion, relaxed 32 placings, and has a work of separation of 0.42 J/m² for this one", "CaBr₂ ends, before relaxing and in one cell of its face, in Br, Ca at 1.5 Å, Br at 3.0 Å", "LuTaO₄ ends, before relaxing and in one cell of its face, in O₃, Lu₂TaO at 0.9 Å, TaO at 1.2 Å, O₃ at 2.0 Å"], "other_endings": [], "bonding": "shortest distance across 2.28 Å (O–Ca, the film's atom first); contacts within 1.17 times their covalent radii and 0.7 Å of both atoms' shortest: O–Ca 3.3 per nm² at 2.28–2.41 Å, Ta–Br 1.1 per nm² at 2.76 Å, Lu–Br 2.2 per nm² at 2.87–2.97 Å", "structure": {"cell_A": [[0.0, 6.896, 0.0], [-12.999, 0.0, 0.0], [0.0, 0.0, 51.84]], "symbols": "Br Ca Br Br Ca Br Br Ca Br Br Ca Br Br Ca Br Br Ca Br Br Ca Br Br Ca Br Br Ca Br Br Ca Br Br Ca Br Br Ca Br Br Ca Br Br Ca Br Br Ca Br Br Ca Br Br Ca Br Br Ca Br O O O O Ta Lu Lu Ta O O O O O O O O Ta Lu Lu Ta O O O O O O O O Ta Lu Lu Ta O O O O O O O O Ta Lu Lu Ta O O O O O O O O Ta Lu Lu Ta O O O O O O O O Ta Lu Lu Ta O O O O O O O O Ta Lu Lu Ta O O O O O O O O Ta Lu Lu Ta O O O O O O O O Ta Lu Lu Ta O O O O O O O O Ta Lu Lu Ta O O O O O O O O Ta Lu Lu Ta O O O O O O O O Ta Lu Lu Ta O O O O", "substrate_atoms": 54, "positions_from_the_learned_potential_A": [[-8.67, 2.9, 6.65], [-6.5, 3.38, 8.36], [-8.67, 4.47, 10.01], [-6.5, 0.95, 9.92], [-8.67, 6.87, 11.6], [-6.5, 5.7, 13.09], [-8.67, 2.25, 13.42], [-6.5, 3.45, 14.9], [-8.67, 4.65, 16.39], [-6.5, 1.2, 16.71], [-8.67, 0.0, 18.2], [-6.5, 5.7, 19.68], [-8.67, 2.25, 20.01], [-6.56, 3.43, 21.54], [-8.68, 4.82, 22.94], [-6.66, 1.55, 23.79], [-8.51, 6.44, 25.45], [-5.92, 5.18, 25.61], [-4.33, 2.9, 6.65], [-2.17, 3.38, 8.36], [-4.33, 4.47, 10.01], [-2.17, 0.95, 9.92], [-4.33, 6.87, 11.6], [-2.17, 5.7, 13.09], [-4.33, 2.25, 13.42], [-2.17, 3.45, 14.9], [-4.33, 4.65, 16.39], [-2.17, 1.2, 16.71], [-4.33, 0.0, 18.2], [-2.17, 5.7, 19.68], [-4.33, 2.25, 20.01], [-2.11, 3.48, 21.44], [-4.31, 4.93, 22.51], [-1.98, 1.84, 23.78], [-4.27, 0.18, 24.29], [-2.34, 5.64, 25.68], [-0.0, 2.9, 6.65], [-10.83, 3.38, 8.36], [-0.0, 4.47, 10.01], [-10.83, 0.95, 9.92], [-0.0, 6.87, 11.6], [-10.83, 5.7, 13.09], [0.0, 2.25, 13.42], [-10.83, 3.45, 14.9], [0.0, 4.65, 16.39], [-10.83, 1.2, 16.71], [0.0, 0.0, 18.2], [-10.83, 5.7, 19.68], [0.0, 2.25, 20.01], [-10.84, 3.41, 21.67], [-0.03, 5.09, 22.54], [-10.57, 1.28, 23.88], [-12.93, 6.88, 24.91], [-11.57, 4.5, 25.66], [-12.4, 4.86, 45.19], [-11.99, 1.05, 44.83], [-3.13, 6.02, 44.92], [-2.72, 3.13, 44.52], [-0.04, 6.22, 44.09], [-3.55, 1.09, 44.06], [-0.49, 2.86, 44.0], [-3.79, 4.61, 43.98], [-1.35, 0.81, 44.04], [-1.03, 4.92, 43.15], [-11.47, 6.23, 43.03], [-11.46, 2.98, 43.03], [-3.46, 4.71, 42.0], [-3.24, 1.13, 41.86], [-0.92, 2.6, 41.81], [-0.5, 6.72, 41.21], [-11.0, 2.97, 41.12], [-1.41, 4.67, 40.99], [-11.27, 6.45, 40.85], [-1.63, 1.22, 40.75], [-12.15, 4.38, 40.68], [-11.79, 1.6, 40.1], [-2.85, 6.48, 40.0], [-2.75, 2.98, 39.9], [-1.24, 1.33, 38.83], [-1.13, 4.72, 38.73], [-11.77, 6.16, 38.67], [-11.32, 3.37, 38.04], [-2.33, 3.06, 37.98], [-12.21, 1.32, 37.87], [-2.61, 6.52, 37.76], [-12.49, 4.78, 37.64], [-3.51, 4.47, 37.58], [-3.06, 1.68, 36.96], [-0.7, 3.12, 36.89], [-0.59, 6.51, 36.79], [-12.08, 4.86, 35.72], [-11.97, 1.35, 35.62], [-3.12, 6.24, 35.56], [-2.67, 3.45, 34.94], [-0.18, 6.6, 34.87], [-3.56, 1.4, 34.76], [-0.46, 3.16, 34.65], [-3.84, 4.86, 34.54], [-1.35, 1.1, 34.47], [-0.9, 5.21, 33.85], [-11.54, 6.65, 33.78], [-11.43, 3.15, 33.68], [-3.41, 4.97, 32.61], [-3.31, 1.47, 32.47], [-0.88, 2.9, 32.39], [-0.53, 0.11, 31.8], [-11.02, 3.27, 31.75], [-1.38, 4.96, 31.58], [-11.27, 6.71, 31.52], [-1.67, 1.53, 31.38], [-12.16, 4.68, 31.33], [-11.75, 1.88, 30.71], [-2.94, 6.78, 30.62], [-2.65, 3.27, 30.5], [-1.25, 1.52, 29.44], [-1.02, 5.33, 29.26], [-11.39, 6.44, 29.25], [-11.26, 3.8, 28.66], [-2.3, 3.27, 28.52], [-12.18, 1.73, 28.53], [-2.72, 6.81, 28.42], [-12.45, 5.24, 28.17], [-3.49, 4.72, 28.25], [-3.08, 1.92, 27.57], [-0.59, 3.4, 27.7], [-12.85, 0.01, 27.19], [-5.9, 1.41, 45.19], [-5.49, 4.5, 44.83], [-9.63, 2.57, 44.92], [-9.22, 6.58, 44.52], [-6.54, 2.78, 44.09], [-10.05, 4.54, 44.06], [-6.98, 6.31, 44.0], [-10.29, 1.17, 43.98], [-7.85, 4.26, 44.04], [-7.53, 1.47, 43.15], [-4.97, 2.78, 43.03], [-4.96, 6.42, 43.03], [-9.96, 1.26, 42.0], [-9.74, 4.58, 41.86], [-7.42, 6.05, 41.81], [-7.0, 3.27, 41.21], [-4.5, 6.42, 41.12], [-7.91, 1.22, 40.99], [-4.77, 3.0, 40.85], [-8.13, 4.67, 40.75], [-5.65, 0.93, 40.68], [-5.29, 5.04, 40.1], [-9.35, 3.04, 40.0], [-9.25, 6.43, 39.9], [-7.74, 4.78, 38.83], [-7.63, 1.27, 38.73], [-5.27, 2.71, 38.67], [-4.82, 6.82, 38.04], [-8.83, 6.51, 37.98], [-5.71, 4.77, 37.87], [-9.11, 3.07, 37.76], [-5.99, 1.33, 37.64], [-10.01, 1.02, 37.58], [-9.56, 5.13, 36.96], [-7.2, 6.57, 36.89], [-7.09, 3.06, 36.79], [-5.58, 1.42, 35.72], [-5.47, 4.8, 35.62], [-9.62, 2.8, 35.56], [-9.16, 0.01, 34.94], [-6.68, 3.15, 34.87], [-10.06, 4.85, 34.76], [-6.96, 6.6, 34.65], [-10.34, 1.41, 34.54], [-7.85, 4.55, 34.47], [-7.4, 1.76, 33.85], [-5.04, 3.2, 33.78], [-4.93, 6.6, 33.68], [-9.93, 1.54, 32.62], [-9.79, 4.89, 32.5], [-7.36, 6.32, 32.43], [-7.01, 3.54, 31.8], [-4.54, 6.67, 31.75], [-7.9, 1.47, 31.73], [-4.75, 3.24, 31.51], [-8.14, 4.96, 31.39], [-5.66, 1.18, 31.32], [-5.26, 5.3, 30.7], [-9.39, 3.36, 30.65], [-9.24, 6.7, 30.63], [-7.74, 5.1, 29.46], [-7.76, 1.52, 29.57], [-5.22, 2.91, 29.37], [-4.99, 0.16, 28.36], [-9.06, 6.88, 28.65], [-5.69, 4.9, 28.48], [-9.1, 3.49, 28.44], [-6.26, 1.63, 28.43], [-10.0, 1.49, 28.0], [-9.41, 5.47, 27.47], [-7.55, 0.32, 27.43], [-6.99, 3.09, 27.49]], "relaxed_positions_A": [[-8.67, 2.9, 6.65], [-6.5, 3.38, 8.36], [-8.67, 4.47, 10.01], [-6.5, 0.95, 9.92], [-8.67, 6.87, 11.6], [-6.5, 5.7, 13.09], [-8.67, 2.25, 13.42], [-6.5, 3.45, 14.9], [-8.67, 4.65, 16.39], [-6.5, 1.2, 16.71], [-8.67, 0.0, 18.2], [-6.5, 5.7, 19.68], [-8.67, 2.25, 20.01], [-6.55, 3.44, 21.54], [-8.68, 4.81, 22.95], [-6.65, 1.56, 23.81], [-8.5, 6.41, 25.45], [-5.91, 5.19, 25.64], [-4.33, 2.9, 6.65], [-2.17, 3.38, 8.36], [-4.33, 4.47, 10.01], [-2.17, 0.95, 9.92], [-4.33, 6.87, 11.6], [-2.17, 5.7, 13.09], [-4.33, 2.25, 13.42], [-2.17, 3.45, 14.9], [-4.33, 4.65, 16.39], [-2.17, 1.2, 16.71], [-4.33, 0.0, 18.2], [-2.17, 5.7, 19.68], [-4.33, 2.25, 20.01], [-2.11, 3.48, 21.43], [-4.3, 4.93, 22.53], [-1.97, 1.86, 23.79], [-4.26, 0.2, 24.31], [-2.33, 5.65, 25.72], [-0.0, 2.9, 6.65], [-10.83, 3.38, 8.36], [-0.0, 4.47, 10.01], [-10.83, 0.95, 9.92], [-0.0, 6.87, 11.6], [-10.83, 5.7, 13.09], [0.0, 2.25, 13.42], [-10.83, 3.45, 14.9], [0.0, 4.65, 16.39], [-10.83, 1.2, 16.71], [0.0, 0.0, 18.2], [-10.83, 5.7, 19.68], [0.0, 2.25, 20.01], [-10.84, 3.42, 21.64], [-0.02, 5.09, 22.55], [-10.54, 1.29, 23.95], [-12.92, 6.89, 24.92], [-11.61, 4.48, 25.67], [-12.4, 4.85, 45.14], [-11.99, 1.04, 44.79], [-3.13, 6.01, 44.87], [-2.72, 3.13, 44.47], [-0.04, 6.22, 44.04], [-3.55, 1.08, 44.02], [-0.48, 2.85, 43.95], [-3.79, 4.61, 43.94], [-1.35, 0.8, 43.99], [-1.03, 4.91, 43.1], [-11.47, 6.22, 42.98], [-11.45, 2.97, 42.98], [-3.46, 4.7, 41.95], [-3.24, 1.12, 41.81], [-0.92, 2.59, 41.77], [-0.5, 6.71, 41.16], [-11.0, 2.96, 41.07], [-1.41, 4.66, 40.95], [-11.27, 6.44, 40.8], [-1.63, 1.22, 40.71], [-12.15, 4.37, 40.63], [-11.78, 1.59, 40.05], [-2.85, 6.48, 39.95], [-2.74, 2.97, 39.85], [-1.23, 1.32, 38.78], [-1.13, 4.71, 38.68], [-11.77, 6.15, 38.62], [-11.32, 3.36, 37.99], [-2.33, 3.06, 37.93], [-12.21, 1.31, 37.82], [-2.61, 6.51, 37.71], [-12.49, 4.77, 37.59], [-3.5, 4.46, 37.53], [-3.05, 1.67, 36.91], [-0.69, 3.11, 36.84], [-0.59, 6.5, 36.74], [-12.08, 4.86, 35.67], [-11.97, 1.35, 35.57], [-3.11, 6.24, 35.51], [-2.66, 3.45, 34.89], [-0.17, 6.59, 34.82], [-3.55, 1.39, 34.71], [-0.45, 3.15, 34.6], [-3.83, 4.85, 34.49], [-1.35, 1.1, 34.42], [-0.9, 5.2, 33.8], [-11.53, 6.64, 33.73], [-11.43, 3.14, 33.64], [-3.4, 4.96, 32.56], [-3.3, 1.47, 32.45], [-0.88, 2.91, 32.37], [-0.53, 0.1, 31.77], [-11.02, 3.28, 31.71], [-1.37, 4.96, 31.56], [-11.28, 6.72, 31.5], [-1.66, 1.53, 31.36], [-12.17, 4.7, 31.32], [-11.76, 1.88, 30.7], [-2.94, 6.78, 30.6], [-2.66, 3.28, 30.49], [-1.26, 1.51, 29.43], [-1.05, 5.34, 29.25], [-11.42, 6.47, 29.27], [-11.26, 3.81, 28.65], [-2.32, 3.26, 28.52], [-12.19, 1.73, 28.53], [-2.75, 6.8, 28.43], [-12.46, 5.25, 28.18], [-3.51, 4.72, 28.26], [-3.1, 1.9, 27.59], [-0.6, 3.4, 27.73], [-12.82, 0.03, 27.2], [-5.9, 1.4, 45.14], [-5.49, 4.49, 44.79], [-9.63, 2.56, 44.87], [-9.22, 6.57, 44.47], [-6.54, 2.77, 44.04], [-10.05, 4.53, 44.02], [-6.98, 6.3, 43.95], [-10.29, 1.16, 43.94], [-7.85, 4.25, 43.99], [-7.53, 1.46, 43.1], [-4.97, 2.78, 42.98], [-4.96, 6.42, 42.98], [-9.96, 1.25, 41.95], [-9.74, 4.57, 41.81], [-7.42, 6.04, 41.77], [-7.0, 3.26, 41.16], [-4.5, 6.41, 41.07], [-7.91, 1.21, 40.95], [-4.77, 2.99, 40.8], [-8.13, 4.66, 40.71], [-5.65, 0.92, 40.63], [-5.28, 5.04, 40.05], [-9.35, 3.03, 39.95], [-9.24, 6.42, 39.85], [-7.73, 4.77, 38.78], [-7.63, 1.26, 38.68], [-5.27, 2.7, 38.62], [-4.82, 6.81, 37.99], [-8.83, 6.5, 37.93], [-5.71, 4.76, 37.82], [-9.11, 3.06, 37.71], [-5.99, 1.32, 37.59], [-10.0, 1.01, 37.53], [-9.55, 5.12, 36.91], [-7.19, 6.56, 36.84], [-7.09, 3.05, 36.74], [-5.58, 1.41, 35.67], [-5.47, 4.79, 35.57], [-9.61, 2.79, 35.51], [-9.16, -0.0, 34.89], [-6.67, 3.14, 34.82], [-10.05, 4.84, 34.71], [-6.95, 6.6, 34.6], [-10.33, 1.4, 34.49], [-7.85, 4.54, 34.42], [-7.39, 1.75, 33.8], [-5.03, 3.2, 33.73], [-4.93, 6.59, 33.64], [-9.92, 1.53, 32.57], [-9.78, 4.88, 32.48], [-7.37, 6.33, 32.41], [-7.01, 3.53, 31.77], [-4.54, 6.67, 31.71], [-7.9, 1.46, 31.7], [-4.75, 3.24, 31.49], [-8.14, 4.96, 31.37], [-5.67, 1.2, 31.3], [-5.27, 5.28, 30.69], [-9.39, 3.36, 30.61], [-9.25, 6.71, 30.62], [-7.74, 5.11, 29.44], [-7.74, 1.51, 29.56], [-5.23, 2.92, 29.37], [-5.01, 0.14, 28.38], [-9.06, 6.9, 28.64], [-5.7, 4.88, 28.49], [-9.1, 3.51, 28.43], [-6.26, 1.64, 28.41], [-10.01, 1.52, 28.04], [-9.42, 5.48, 27.47], [-7.57, 0.36, 27.41], [-7.01, 3.13, 27.52]], "largest_force_eV_per_A": 0.06}, "notes_on_the_results": {"warnings": ["The joined cell has rearranged, moving an atom of Br in CaBr₂ by 1.6 Å, and another search could end elsewhere."]}, "run_times": ["structure search with the learned potential PET-MAD and D3 (198 atoms): 485 s on 16 vCPUs (AMD EPYC).", "r²SCAN+rVV10 potentials and edges of a bulk crystal in our DFT code (6 atoms): 4 s on 16 vCPUs (AMD EPYC).", "HSE06 band edges of a bulk crystal in our DFT code (6 atoms): 7 s on 16 vCPUs (AMD EPYC).", "r²SCAN+rVV10 potentials and edges of a bulk crystal in our DFT code (12 atoms): 5 s on 16 vCPUs (AMD EPYC).", "HSE06 band edges of a bulk crystal in our DFT code (12 atoms): 39 s on 16 vCPUs (AMD EPYC).", "r²SCAN+rVV10 relaxation of a slab in our DFT code, 2 runs (144 to 198 atoms): 788 to 2,408 s each on 16 vCPUs (AMD EPYC).", "r²SCAN+rVV10 single point of a slab in our DFT code, 2 runs (144 to 198 atoms): 380 to 1,254 s each on 16 vCPUs (AMD EPYC, Intel Xeon).", "r²SCAN+rVV10 relaxation of a slab in our DFT code (54 atoms): 29 s on 16 vCPUs (AMD EPYC).", "r²SCAN+rVV10 single point of a slab in our DFT code (54 atoms): 41 s on 16 vCPUs (AMD EPYC)."]}